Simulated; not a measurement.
{"formula": "CmH2Br", "space_group": "R-3m", "property": "magnetic ground state among collinear orders", "method": {"name": "r²SCAN+rVV10", "program": "dft", "known_error": "On compounds of Ce, Yb and the actinides in our tests, it told rightly whether a magnet has a net moment or is an antiferromagnet in 29 of 41, and gave moments to 30 of 43 that have no magnetic order."}, "notes": ["The moments are spins alone, and a site's is that within a sphere whose radius is about 0.4 of its atom's shortest bond.", "The values with spin–orbit coupling rest on a further run, with no atom moved and the spins started along c. All the others leave it out.", "Nearly all the compounds of Cm from which the hull is built are copies of like elements' compounds, so a missing competing phase is likelier than usual.", "The gap in r²SCAN+rVV10 is typically 20 to 30% too narrow, by our tests."], "caution": "Some of these results are doubtful; see the notes after them.", "structure": {"cell": {"a": 3.836, "c": 31.094}, "sites": [["Cm", "6c", 0, 0, 0.114], ["H", "6c", 0, 0, 0.187], ["H", "6c", 0, 0, 0.4542], ["Br", "6c", 0, 0, 0.2827]], "relaxed_in": "r²SCAN+rVV10", "starting_structure": "a guess, made by putting other elements into another crystal's structure, with its cell estimated from like compounds, by learned potentials and a fit to DFT's volumes"}, "values": {"magnetic_order": "antiferromagnetic", "kind_of_order_is_decided_in_this_method": true, "net_moment_μB_per_formula_unit": 0.0, "site_moments_μB": {"Cm": [6.25, -6.25]}, "with_spin_orbit": {"sizes_of_spin_moments_μB": {"Cm": 6.07}}, "without_it_on_the_same_k_points": {"sizes_of_spin_moments_μB": {"Cm": 6.25}}, "list_of_orders": [{"order": "the ground state's order (spins opposed in 2/3 of the Cm–Cm pairs at 3.84 Å, 1/3 at 3.95 Å, all at 5.51 Å and none at 7.09 Å)", "energy_meV_per_magnetic_atom": -3.3}, {"order": "spins opposed in 2/3 of the Cm–Cm pairs at 3.84 Å, 1/3 at 3.95 Å, all at 5.51 Å and all at 7.09 Å", "energy_meV_per_magnetic_atom": -3.3}, {"order": "spins opposed in 2/3 of the Cm–Cm pairs at 3.84 Å, 1/3 at 3.95 Å, 2/3 at 5.51 Å and all at 7.09 Å", "energy_meV_per_magnetic_atom": -3.0}, {"order": "spins opposed in 2/3 of the Cm–Cm pairs at 3.84 Å, 2/3 at 3.95 Å, none at 5.51 Å and all at 7.09 Å", "energy_meV_per_magnetic_atom": -2.3}, {"order": "parallel spins", "energy_meV_per_magnetic_atom": 0}]}, "ground_state": {"method": "r²SCAN+rVV10", "program": "dft", "energy_above_hull_meV_per_atom": 0}, "notes_on_the_results": {"notes": ["By their coarse meshes of k-points, the list's energies can be several meV off.", "Spins are opposed in 2/3 of the Cm–Cm pairs at 3.84 Å and in 1/3 at 3.95 Å.", "This is the lowest state found from nine collinear starts. The list's distances and energies, per Cm, are from rougher runs with fewer k-points, on the structure relaxed from parallel spins. With the two compared states relaxed and with the full k-points, this state lies 3.2 meV per Cm below parallel spins. The list leaves out further states, from −2.3 up."]}}